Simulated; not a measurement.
{"formula": "Mg2IrIn3", "space_group": "P6_3/mmc", "property": "Bader charges", "method": {"name": "r²SCAN, with Bader's analysis of the density", "program": "our DFT code", "known_error": "In our tests on over 100 crystals, our DFT code's and VASP's mean charges of an element differed by 0.01 e in the median, and by about 0.3 e at most, in perchlorates, where our DFT code's match a calculation with all the electrons."}, "notes": ["A Bader charge is not an oxidation state: in a salt it's usually smaller, and in an alloy it also counts how the atoms share the space.", "Our own script averages the atoms' charges, and gives any maximum of the density on a bond between two like atoms of a non-metal or metalloid to those atoms.", "Electrons between the atoms, as in an electride, count as an atom's unless the density has a maximum there.", "The values leave out spin–orbit coupling."], "values": {"mean_charges_e": {"Mg": 1.52, "Ir": -1.89, "In": -0.38}, "mean_basin_volumes_Å3": {"Mg": 8.1, "Ir": 31.8, "In": 25.9}}, "structure": {"cell": {"a": 5.749, "c": 8.79}, "sites": [["Mg", "4f", "1/3", "2/3", 0.0558], ["Ir", "2a", 0, 0, 0], ["In", "6h", 0.8327, 0.6654, 0.25]], "relaxed_in": "r²SCAN", "starting_structure": "a guess, made by putting other elements into a known structure and scaling its cell"}, "ground_state": {"method": "r²SCAN", "program": "our DFT code", "energy_above_hull_meV_per_atom": 172, "magnetic_order": "none"}, "run_times": {"this_property": ["Our DFT code, r²SCAN single point with Bader charges (12 atoms, 486 k-points): 27 s on 4 vCPUs (AMD EPYC)."]}}